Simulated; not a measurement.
{"formula": "Ba2CaB18", "space_group": "P4/mmm", "property": "Bader charges", "method": {"name": "r²SCAN, with Bader's analysis of the density", "program": "our DFT code", "known_error": "In our tests on over 100 crystals, our DFT code's and VASP's mean charges of an element differed by 0.01 e in the median, and by about 0.3 e at most, in perchlorates, where our DFT code's match a calculation with all the electrons."}, "notes": ["A Bader charge is not an oxidation state: in a salt it's usually smaller, and in an alloy it also counts how the atoms share the space.", "Our own script averages the atoms' charges, and gives any maximum of the density on a bond between two like atoms of a non-metal or metalloid to those atoms.", "Electrons between the atoms, as in an electride, count as an atom's unless the density has a maximum there."], "caution": "The crystal's structure or ground state is in some doubt; see the notes after the results.", "structure": {"cell": {"a": 4.225, "c": 12.678}, "sites": [["Ba", "2g", 0, 0, 0.3312], ["Ca", "1a", 0, 0, 0], ["B", "2h", 0.5, 0.5, 0.0658], ["B", "2h", 0.5, 0.5, 0.262], ["B", "2h", 0.5, 0.5, 0.401], ["B", "4o", 0.2049, 0.5, 0.5], ["B", "8t", 0.204, 0.5, 0.1625]], "relaxed_in": "r²SCAN", "starting_structure": "a guess, made by putting other elements into another crystal's structure, and relaxing or resizing it with learned potentials"}, "values": {"mean_charges_e": {"Ba": 1.43, "Ca": 1.59, "B": -0.25}, "mean_basin_volumes_Å3": {"Ba": 21.6, "Ca": 13.5, "B": 9.4}}, "ground_state": {"method": "r²SCAN", "program": "our DFT code", "energy_above_hull_meV_per_atom": 5, "magnetic_order": "none"}, "notes_on_the_results": {"notes": ["The remaining notes are on the crystal's structure and ground state.", "The ground state's bands, in r²SCAN, touch or overlap only slightly, and that functional can close a real gap."]}, "run_times": {"this_property": ["Our DFT code, r²SCAN single point with Bader charges (21 atoms, 392 k-points): 11 s on 16 vCPUs (AMD EPYC)."]}}